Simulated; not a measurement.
{"material": "Fm-3m HoS(100) on I4/mmm Sr₂TiO₄(001)", "family": "metals on semiconductors and insulators", "design": {"substrate": "Sr2TiO4", "film": "HoS", "fit": 1}, "method": "One abrupt interface between two stoichiometric slabs in vacuum, at 0 K, with the film strained to the substrate. Each crystal was relaxed beforehand in r²SCAN+rVV10 in VASP. The learned potential PET-MAD ranked its faces and endings, and with D3 chose the arrangement, and but for a ferromagnet set the film's thinning and inner displacements and each slab's far face, which DFT holds as they are. r²SCAN+rVV10 in our DFT code (PAW, 480 eV, dipole correction) relaxed up to 6 Å on each side of the interface, and the same atoms of each slab alone, for up to three pairs of endings. The values are those of the pair with the highest work of separation less what its two cuts cost in the potential. Band edges are those of the unstrained bulk crystals in HSE06, plus any spin–orbit shift from r²SCAN in VASP, lined up by the atoms' potentials in each slab's middle, and followed to the interface along any field there.", "check_against_measurements": {"summary": "The barriers were compared with published measurements on 249 pairs, whatever face was measured and with a pair's two barriers related by its measured gap, and were 0.45 eV off for electrons and 0.53 for holes (root mean square), with the largest misses on wide gaps. Their differences between two substrates under one metal beat predicting none, though for electrons only narrowly without the gaps of over 5 eV, but those between two metals on one substrate didn't: they were 0.44 eV off against 0.38, though 70% of those measured at 0.2 eV or more had the right sign. The works were compared with those of 62 pairs, mostly from liquid drops on ceramics or glass and then raised by 28% (the median by which the solid metals' calculated surface energies exceed their liquids' measured surface tensions), and were 0.76 J/m² too high on average, most of all on nitrides, SiC and diamond, and their differences were worse than predicting none (1.04 against 0.54 J/m²). The dipole is unchecked. Where two metals' barriers were calculated to differ by 0.65 eV or more, the measured difference was typically a third of that, so a ranking of metals is the calculation's, and may not hold in real contacts. The 25 electron barriers that were calculated at 0.6 eV or less, with 1.5 eV or more for holes, were 0.5 eV too low on average. About a fifth of the library was added after this comparison: most of its magnets, ordered alloys and semimetals, every crystal of over 24 atoms, and those with Pr, Nd or a noble gas. Eleven electron barriers with those metals, seven of them Cr's, were then 0.77 eV off, or 0.43 without Cr on BN, which was 2.2 eV too low. Three more were stopped unfinished.", "properties": {"electron barrier": {"bar": "missed, with an error in a change of substrate of 0.63 eV, against a bar of 0.40 and 1.31 for predicting no change", "least_change_taken_as_resolved": "0.65 eV"}, "hole barrier": {"bar": "missed, with an error in a change of substrate of 0.80 eV, against a bar of 0.40 and 1.71 for predicting no change", "least_change_taken_as_resolved": "0.8 eV"}}, "failed": {"a barrier's change between two metals on one substrate": "an error of 0.44 eV, against a bar of 0.40 and 0.38 for predicting no change", "work of separation": "an error in a change of 1.04 J/m², against a bar of 0.45 and 0.54 for predicting no change"}}, "warnings": ["The 4f electrons of Ho are held in the core, as for a trivalent atom.", "Nothing tests whether the two crystals would react, or whether this interface could be grown. Other faces, endings or oxygen contents can give very different values."], "caution": "Some of these results are doubtful; see the notes after them.", "substrate": {"formula": "Sr2TiO4", "space_group": "I4/mmm", "lattice_lengths_A": [3.881, 3.881, 12.579], "face": "(001)", "cells_in_the_ending": 1, "outer_planes_before_relaxing": "SrO, TiO₂ at 2.0 Å", "hse06_gap_eV": 3.53, "spin_orbit_coupling_included": true, "bare_ionisation_energy_eV": 4.86, "bare_electron_affinity_eV": 1.33}, "film": {"formula": "HoS", "space_group": "Fm-3m", "lattice_lengths_A": [5.457, 5.457, 5.457], "face": "(100)", "cells_in_the_ending": 1, "outer_planes_before_relaxing": "HoS, HoS at 2.7 Å", "bare_work_function_eV": 2.42}, "fit": "1 cell of HoS(100) on 1 of Sr₂TiO₄(001), with [01-1] along [010], in 15.1 Å² and 31 atoms; the film is strained by +0.6% and +0.6% in the plane and +0.1% along its normal", "values": {"electron_barrier_eV": -0.13, "hole_barrier_eV": 3.66, "work_of_separation_J_per_m2": 1.95, "shortest_distance_across_A": 2.17, "interface_dipole_eV": 1.22}, "standard_errors": {"electron_barrier_eV": 0.2, "hole_barrier_eV": 0.2}, "definitions": {"electron_barrier_eV": "The substrate's conduction edge less the Fermi level.", "hole_barrier_eV": "The Fermi level less the substrate's valence edge.", "work_of_separation_J_per_m2": "The energy to part the interface into two relaxed slabs, with the film still strained.", "shortest_distance_across_A": "The shortest distance between an atom of the substrate and one of the film.", "interface_dipole_eV": "How far joining raises the film's levels against the substrate's, from where a common vacuum level puts them.", "standard_errors": "Rough allowances for tied endings, a field in a slab or charge in r²SCAN's bands. They aren't statistical, and leave out the method's own error."}, "search": ["the learned potential PET-MAD, with D3's dispersion, relaxed 32 placings, and has a work of separation of 1.82 J/m² for this one", "Sr₂TiO₄ ends, before relaxing and in one cell of its face, in SrO, TiO₂ at 2.0 Å", "HoS ends, before relaxing and in one cell of its face, in HoS, HoS at 2.7 Å", "the potential has no spin, and was given Y in place of Ho"], "other_endings": [], "bonding": "shortest distance across 2.17 Å (Ho–O, the film's atom first); contacts within 1.17 times their covalent radii and 0.7 Å of both atoms' shortest: Ho–O 6.6 per nm² at 2.17 Å, S–Sr 6.6 per nm² at 2.85 Å", "structure": {"cell_A": [[3.881, 0.0, 0.0], [0.0, 3.881, 0.0], [0.0, 0.0, 44.8]], "symbols": "O Sr Ti O O Sr O O Sr Ti O O Sr O O Sr Ti O O Sr O Ho S Ho S Ho S Ho S Ho S", "substrate_atoms": 21, "positions_from_the_learned_potential_A": [[3.87, 3.88, 7.28], [1.95, 1.95, 7.44], [0.0, 0.0, 9.22], [1.94, 0.0, 9.23], [3.88, 1.94, 9.23], [1.94, 1.94, 11.07], [3.88, 0.0, 11.23], [1.94, 1.94, 13.54], [0.0, 0.0, 13.7], [1.94, 1.94, 15.53], [0.0, 1.94, 15.53], [1.94, 0.0, 15.53], [0.0, 0.0, 17.36], [1.94, 1.94, 17.52], [0.0, 3.88, 19.86], [1.94, 1.94, 19.96], [0.0, 3.88, 21.79], [1.94, 3.88, 21.86], [0.0, 1.94, 21.86], [1.94, 1.94, 23.54], [0.0, 3.88, 23.96], [0.0, 3.88, 37.22], [1.94, 1.94, 37.52], [1.95, 1.94, 34.66], [0.0, 3.88, 34.59], [0.0, 3.88, 31.87], [1.95, 1.94, 31.87], [1.94, 1.94, 29.16], [0.0, 3.88, 29.06], [0.0, 3.88, 26.2], [1.94, 1.94, 26.42]], "relaxed_positions_A": [[3.87, 3.88, 7.28], [1.95, 1.95, 7.44], [0.0, 0.0, 9.22], [1.94, 0.0, 9.23], [3.88, 1.94, 9.23], [1.94, 1.94, 11.07], [3.88, 0.0, 11.23], [1.94, 1.94, 13.54], [0.0, 0.0, 13.7], [1.94, 1.94, 15.53], [0.0, 1.94, 15.53], [1.94, 0.0, 15.53], [0.0, 0.0, 17.36], [1.94, 1.94, 17.52], [0.0, 3.88, 19.84], [1.94, 1.94, 19.99], [0.0, 3.88, 21.76], [1.94, 3.88, 21.85], [0.0, 1.94, 21.85], [1.94, 1.94, 23.53], [0.0, 3.88, 23.99], [0.0, 3.88, 37.12], [1.94, 1.94, 37.43], [1.94, 1.94, 34.56], [0.0, 3.88, 34.49], [0.0, 3.88, 31.78], [1.94, 1.94, 31.78], [1.94, 1.94, 29.13], [0.0, 3.88, 29.0], [0.0, 3.88, 26.16], [1.94, 1.94, 26.37]], "largest_force_eV_per_A": 0.02}, "notes_on_the_results": {"known_limit": "Against measurements of liquid metals on crystals with a gap, this method's works of separation did worse than predicting no change. They are those of ideal, clean faces, and can be many times the measured ones, above all on diamond, SiC and nitrides. Where our DFT code holds a lanthanide's 4f shell in the core, it uses pslibrary's PAW files with an added f projector. That projector was set by agreement with VASP, so a repeat in VASP isn't wholly independent. Our DFT code often warns that a k-mesh, which is shifted off Γ, lacks the crystal's symmetry. For 107 bulk crystals with that warning, the HSE06 gaps were within 0.1 eV of VASP's. Its effect on the slabs is untested. ", "warnings": ["The Fermi level has reached r²SCAN's own conduction band, whose carriers hold it back, so the barriers are less sure. The edges are read just behind the relaxed atoms.", "A negative barrier's size isn't reliable, since the edges were corrected after the charge had settled, and the k-mesh misses the band's extremum. It means that there is little or no barrier, and that the other is about the gap."]}, "run_times": ["structure search with the learned potential PET-MAD and D3 (31 atoms): 60 s on 16 vCPUs (Intel Xeon).", "r²SCAN+rVV10 potentials and edges of a bulk crystal in our DFT code (7 atoms): 4 s on 16 vCPUs (AMD EPYC).", "HSE06 band edges of a bulk crystal in our DFT code (7 atoms): 5 s on 16 vCPUs (AMD EPYC).", "r²SCAN+rVV10 relaxation of a slab in our DFT code, 3 runs (10 to 31 atoms): 19 to 58 s each on 16 vCPUs (AMD EPYC, Intel Xeon).", "r²SCAN+rVV10 single point of a slab in our DFT code, 3 runs (10 to 31 atoms): 13 to 166 s each on 16 vCPUs (AMD EPYC, Intel Xeon)."]}